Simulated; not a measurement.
{"formula": "Ta5Ga2Sb", "space_group": "Fmmm", "property": "orbital make-up of the electronic states", "method": {"name": "r²SCAN, with Löwdin's projections of the states", "program": "our DFT code", "known_error": "In our tests on 61 crystals, our DFT code and VASP agreed within 0.05 eV on a centre and 1 point on a share nine times in ten, but another choice of orbitals often changes a share by 10 to 60% of itself, and typically moves a centre by 0.1 eV, or by 0.3 for an early metal's d and 0.7 for a metal's p."}, "notes": ["Our DFT code projects the states on free atoms' orbitals, made orthogonal by Löwdin's method, and our own script averages over energy, so counts and shares are approximate.", "A shell's centre is the mean energy of the middle 80% of its filled states, over all its element's atoms, and its marks are the means around their 10% and 90% points. Its count includes its share of the bonds, so a formally empty shell has one too.", "Energies are from the Fermi level, and states are counted down to −17 eV. A shell may have gaps between its marks, so its centre is a mean and needn't be a level. Weight in a distant band can pull a mark far out, and the centre too.", "Densities of states are of both spins, and are converged to about 5%, except beside narrow peaks and in dips. Those at the Fermi level are averaged over about 0.1 eV, so beside a steep edge they take in its tail.", "The rest of the states lies in shells that aren't named, such as most elements' outer s, or in no orbital, as between the atoms. Most metals' empty p shells aren't projected on, so their neighbours' counts and shares take in part of that weight.", "These states are calculated without spin–orbit coupling, which would split Sb 5p and Ta 5d."], "values": {"filled_shells": {"Ta 5d": {"electrons_per_atom": 4.1, "centre_eV": -2.32, "lower_mark_eV": -5.8, "upper_mark_eV": -0.5}, "Ga 4s": {"electrons_per_atom": 1.0, "centre_eV": -7.53, "lower_mark_eV": -9.6, "upper_mark_eV": -3.8}, "Ga 4p": {"electrons_per_atom": 2.5, "centre_eV": -3.4, "lower_mark_eV": -7.2, "upper_mark_eV": -1.4}, "Sb 5s": {"electrons_per_atom": 1.4, "centre_eV": -11.12, "lower_mark_eV": -12.2, "upper_mark_eV": -6.6}, "Sb 5p": {"electrons_per_atom": 3.4, "centre_eV": -4.71, "lower_mark_eV": -6.7, "upper_mark_eV": -2.3}}, "states_at_the_fermi_level_per_eV_per_atom": 0.52, "mean_states_per_eV_per_atom_in_ranges_from_the_fermi_level": {"−1.5 to 0 eV": 0.68, "−0.3 to 0 eV": 0.59, "0 to 0.3 eV": 0.52, "0 to 1.5 eV": 0.48}, "shares_at_the_fermi_level_percent": {"Ta 5d": 85, "Ga 4p": 6, "Sb 5p": 2, "Ga 4s": 1, "the rest": 6}, "states_at_the_fermi_level_per_eV_per_atom_of_its_element": {"Ta 5d": 0.71, "Ga 4s": 0.011, "Ga 4p": 0.13, "Sb 5s": 0.017, "Sb 5p": 0.076}}, "structure": {"cell": {"a": 5.159, "b": 14.564, "c": 14.728}, "sites": [["Ta", "8g", 0.2475, 0, 0], ["Ta", "16m", 0, 0.1052, 0.1714], ["Ta", "16m", 0, 0.181, 0.3992], ["Ga", "8f", 0.25, 0.25, 0.25], ["Ga", "8h", 0, 0.1653, 0], ["Sb", "8i", 0, 0, 0.3309]], "relaxed_in": "r²SCAN", "starting_structure": "a guess, made by putting other elements into another crystal's structure, and relaxing or resizing it with learned potentials"}, "ground_state": {"method": "r²SCAN", "program": "our DFT code", "energy_above_hull_meV_per_atom": 29, "magnetic_order": "none"}, "notes_on_the_results": {"notes": ["Within 1.5 eV of the Fermi level the density of states, per eV and atom and averaged over about 0.1 eV, is highest (1.18) at −1.45 eV. Within 1.5 eV of the Fermi level it is lowest (0.32) at +0.45 eV."]}, "run_times": {"this_property": ["Our DFT code, r²SCAN single point with density of states (16 atoms, 8×8×8 k-mesh, 14×14×14 k-mesh for the density of states): 85 s on 16 vCPUs (AMD EPYC)."]}}